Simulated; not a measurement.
{"material": "amorphous Si₈₀Sr₂₀ oxynitride with 17% N", "family": "silicate, aluminate and oxynitride glasses", "design": {"Al": 0, "Mg": 0, "Sr": 20, "La": 0, "Y": 0, "Sc": 0, "Ta": 0, "Ti": 0, "nitrogen": 17}, "nominal_atomic_percent": {"Si": 30.09, "Sr": 7.52, "O": 51.78, "N": 10.61}, "method": "One small cell of this glass, which a learned potential quenched from the melt. r²SCAN in the DFT code relaxed the atoms without spin, in a cell whose volume the potential had set, and HSE06 was run on the result. A gap lies between a cell's highest filled and lowest empty levels at Γ, so tail and defect states count. The formation energy is from the elements' crystals and O₂ and N₂ molecules, with no correction. The quench is many orders of magnitude faster than any real melt's, and the glass has no hydrogen or pores, so a deposited film may be denser or lighter. This composition may crystallise, unmix or lose nitrogen when it is really melted.", "check_against_measurements": "None of these values has been checked against measurements.", "atoms_in_the_cell": {"N": 8, "O": 39, "Si": 23, "Sr": 5}, "shows_crystalline_order": false, "formation_energy_ev_per_atom": -2.621, "r2scan_gap_ev": 3.399, "hse06_gap_ev": 4.296, "relaxation": {"converged": true, "steps": 7, "energy_change_ev": -0.112, "largest_force_left_ev_per_angstrom": 0.046}, "structure_from_the_learned_potential": {"cubic_cell_side_angstrom": 10.217, "positions_angstrom": {"N": [[8.73, 6.964, 5.111], [4.055, 8.165, 2.072], [1.821, 9.283, 1.985], [7.761, 5.19, 10.076], [0.297, 9.187, 5.273], [6.917, 0.32, 10.072], [4.917, 2.343, 9.224], [8.507, 7.974, 9.692]], "O": [[8.32, 9.778, 6.501], [9.984, 4.464, 5.767], [6.332, 0.841, 5.312], [6.915, 1.423, 7.795], [8.544, 2.201, 5.931], [4.345, 7.493, 8.046], [0.066, 2.953, 7.895], [0.093, 4.159, 0.837], [5.202, 4.145, 1.038], [6.361, 6.844, 3.259], [1.029, 6.764, 6.268], [2.203, 6.672, 0.621], [7.554, 9.153, 4.221], [2.434, 0.311, 4.219], [4.775, 9.628, 3.938], [3.194, 3.738, 7.477], [5.601, 6.618, 0.679], [9.274, 10.011, 1.017], [6.893, 8.759, 1.653], [10.164, 0.668, 3.267], [5.156, 6.032, 6.04], [8.064, 3.042, 1.485], [5.623, 3.505, 6.607], [1.828, 3.514, 2.91], [0.804, 1.875, 5.504], [0.86, 1.625, 1.053], [6.901, 6.747, 7.882], [9.342, 6.028, 7.835], [2.696, 3.453, 0.441], [2.485, 8.965, 6.988], [2.655, 7.999, 4.476], [4.714, 10.101, 8.19], [5.235, 4.928, 8.831], [2.873, 8.954, 9.674], [8.583, 5.496, 2.598], [7.141, 4.831, 4.778], [5.829, 8.491, 6.13], [4.609, 4.23, 4.231], [4.434, 1.721, 1.704]], "Si": [[0.833, 0.469, 4.609], [8.659, 4.508, 1.26], [5.824, 0.873, 8.929], [5.633, 4.629, 5.384], [1.658, 8.204, 5.769], [7.876, 9.204, 0.345], [8.163, 6.579, 8.927], [0.485, 0.161, 1.787], [4.285, 2.797, 0.566], [9.969, 2.905, 6.337], [6.01, 5.179, 0.025], [1.352, 3.163, 1.439], [4.696, 3.597, 8.001], [3.176, 9.164, 3.347], [2.683, 8.184, 0.912], [8.803, 8.741, 5.267], [5.597, 7.175, 7.066], [9.749, 6.028, 6.221], [7.557, 1.02, 6.392], [7.714, 6.071, 3.882], [3.583, 8.92, 8.224], [5.726, 7.661, 1.934], [6.047, 9.475, 4.894]], "Sr": [[1.585, 5.049, 8.816], [6.664, 1.202, 2.343], [3.203, 2.557, 5.035], [8.921, 1.957, 9.634], [3.379, 5.472, 2.574]]}}, "structure_relaxed_by_dft": {"cubic_cell_side_angstrom": 10.217, "positions_angstrom": {"N": [[8.716, 6.973, 5.137], [4.054, 8.152, 2.088], [1.834, 9.29, 1.977], [7.768, 5.186, 10.074], [0.3, 9.193, 5.253], [6.915, 0.342, 10.097], [4.917, 2.358, 9.2], [8.473, 7.986, 9.654]], "O": [[8.34, 9.79, 6.491], [9.99, 4.476, 5.748], [6.325, 0.82, 5.328], [6.952, 1.416, 7.807], [8.508, 2.222, 5.9], [4.4, 7.524, 8.044], [0.019, 2.958, 7.881], [0.1, 4.167, 0.861], [5.216, 4.091, 1.029], [6.348, 6.85, 3.286], [1.025, 6.775, 6.236], [2.234, 6.674, 0.625], [7.579, 9.165, 4.207], [2.433, 0.315, 4.245], [4.781, 9.647, 3.926], [3.184, 3.784, 7.497], [5.586, 6.571, 0.729], [9.283, 9.993, 1.015], [6.894, 8.731, 1.639], [10.181, 0.683, 3.254], [5.115, 6.019, 6.029], [8.057, 3.053, 1.508], [5.616, 3.522, 6.62], [1.811, 3.498, 2.932], [0.768, 1.875, 5.508], [0.856, 1.62, 1.047], [6.931, 6.703, 7.826], [9.372, 6.029, 7.839], [2.689, 3.446, 0.461], [2.489, 8.938, 7.002], [2.659, 7.994, 4.471], [4.726, 10.121, 8.171], [5.211, 4.955, 8.849], [2.91, 8.954, 9.674], [8.564, 5.51, 2.608], [7.135, 4.838, 4.78], [5.866, 8.468, 6.105], [4.618, 4.193, 4.232], [4.401, 1.665, 1.657]], "Si": [[0.833, 0.485, 4.599], [8.664, 4.509, 1.274], [5.837, 0.885, 8.936], [5.626, 4.624, 5.382], [1.663, 8.218, 5.761], [7.871, 9.204, 0.341], [8.162, 6.578, 8.915], [0.483, 0.154, 1.779], [4.272, 2.767, 0.548], [9.93, 2.915, 6.33], [6.011, 5.157, 0.041], [1.346, 3.144, 1.464], [4.693, 3.63, 8.003], [3.174, 9.159, 3.338], [2.702, 8.183, 0.906], [8.81, 8.748, 5.265], [5.615, 7.155, 7.043], [9.753, 6.031, 6.227], [7.555, 1.017, 6.39], [7.703, 6.085, 3.892], [3.614, 8.929, 8.226], [5.727, 7.655, 1.943], [6.061, 9.468, 4.875]], "Sr": [[1.589, 5.052, 8.891], [6.628, 1.254, 2.335], [3.148, 2.606, 5.095], [8.941, 1.943, 9.656], [3.389, 5.445, 2.521]]}}, "run_times": ["a learned potential's quench at 7 K/ps in LAMMPS, 4 melts to a run, 4 runs (396 to 399 atoms): 3,064 to 3,201 s each on 4 vCPUs (AMD EPYC, Intel Xeon).", "a learned potential's quench of 6 small cells in LAMMPS (77 atoms): 163 s on 4 vCPUs (AMD EPYC).", "r²SCAN relaxation, 6 runs (75 to 77 atoms): 22 to 39 s each on 16 vCPUs (AMD EPYC, Intel Xeon).", "r²SCAN single point, 6 runs (75 to 77 atoms): 5 to 20 s each on 16 vCPUs (AMD EPYC, Intel Xeon).", "HSE06 single point, 6 runs (75 to 77 atoms): 10 to 49 s each on 16 vCPUs (AMD EPYC, Intel Xeon)."]}